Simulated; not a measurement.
{"property": "local vibrational modes of a defect", "host": "monoclinic HfO₂", "formula": "HfO2", "defect": "C on a site of O paired with N on a site of O", "symbol": "C_O–N_O", "charge": "+3", "space_group_of_the_host": "P2_1/c", "series": ["Local modes of C on a site of O paired with another defect, in monoclinic HfO₂", "Local modes of C_O–N_O in monoclinic HfO₂, by charge", "Local modes of C_O–N_O(+3) across hosts"], "method": "Every value is calculated by DFT, and not measured, in the plane-wave PAW program VASP 6.6.1, and is in the meta-GGA r²SCAN unless it's under another method's name. The cell has 96 sites, on the lattice of r²SCAN in our DFT code, with one mean-value k-point, a cutoff of 500 eV and the PAW files C_GW_new, Hf_sv_GW, N_GW_new and O_GW_new. Its charge has a uniform background, and its forces no correction for that. Each run began with a rough one in PBEsol, from neutral atoms, whose mismatch in charge can set off a BRMIX warning there. The form and spin that it starts from were the lowest at this charge in HSE06, in a search of many sites, shapes and spins in our DFT code, on an earlier build, in which this charge is stable for some Fermi levels. That leaves out states whose carrier spreads into the host's bands. Such a search misses a lower form in about 4% of cases. r²SCAN relaxed that start, and moved each light atom (N#2 and C#1) by ±0.02 Å along three axes. The other force constants began as the perfect supercell's in r²SCAN, with guessed springs for new bonds. Those that a local mode needs were then calculated, by further moves along it, until at least 95% of it lay along calculated moves. That analysis is by our own code. To compare methods, the screened hybrid HSE06 and the GGAs PBEsol and RPBE were each set to relax the defect in that cell, and to move it there along the highest of those modes, up to three (only the highest of a degenerate set), allowing for a small change in their shape. All keep that one lattice. Each method's own would change its values. There is no dispersion term, spin–orbit coupling, temperature or zero-point expansion of the lattice.", "lab_check": "For modes of heavier atoms, r²SCAN passed a check against 45 measured lines in semiconductors, with none in an oxide. It found no mode for one. Its harmonic values of the rest were 2.0% off on average and 9% at worst, and its changes between defects in one host were 8% off, with the right sign in 269 of the 270 that were over 3%. HSE06 was about 2% off, and PBEsol and RPBE 3 to 4% too low. Over both H and heavier atoms, 45 isotope shifts were 4.6% off. Most of the measured lines were read in abstracts, reviews and tables, and no mode in a gap of the host's bands was among them.", "known_error": "In 95 defects in oxides, nitrides and other crystals with wide gaps, a cell of about twice this size changed local modes by 0.5% on average and 2.6% at most, but for one that relaxed otherwise. A 2×2×2 k-mesh changed those of about 120 defects by 0.2% on average and 3% at most. Harder PAW files at 950 eV changed 115 defects' modes by 0.5% on average and 7% at most. Moving every atom changed three defects' by at most 0.2%. A mode near a band's edge can count as local in one cell and not in another, and one can be missed if it's weakly localised, above all in a gap, or if it lies mostly on a displaced neighbour. Under 1,000 cm⁻¹ HSE06's values, which come from its forces, are now and then rough. ", "definitions": "A local mode here lies outside the perfect crystal's phonon bands (over 1% above their top, or in a gap and 2.5% clear of them), and has at least 30% of its kinetic energy on the light atoms and their neighbours. The defect's other atoms may have modes of their own, which are given apart, and only where they were calculated and lie over 2% above the bands. The point group is that of the atoms within about 3 Å of the defect, to 0.05 Å. Modes that it makes degenerate are given as one, at their mean, since the cell's shape and its k-points can split them, and can lower the point group too. Wavenumbers are harmonic unless they're called anharmonic, and are for each element's commonest isotope. Whether a mode shows in infrared absorption or Raman scattering isn't calculated. A light atom's force constants and own wavenumbers are with every other atom held, along its three principal axes, and aren't lines of a spectrum. Its quartiles are those of the wavenumbers among which its kinetic energy along that axis is shared once all atoms move. Inside the host's bands these are rough, since they rest mostly on the perfect crystal's force constants, and are no sharp lines. A small v is a vacancy.", "structure_in_r²SCAN": {"shape": "One C lies between the sites, with 1 N at 1.18 Å, 6 O at 2.40 to 3.03 Å and 4 Hf at 2.42 to 3.04 Å. One N lies 0.88 Å from a 3-fold site of O, with 1 C at 1.18 Å, 3 Hf at 2.32 to 2.77 Å and 7 O at 2.57 to 3.00 Å. A 3-fold site of O is empty, 1.13 Å from the C and 2.18 Å from the N. Those two atoms are 1.18 Å apart.", "point_group": "C1", "atoms_Å": {"C#1": "0.000 0.000 0.000", "N#2": "-0.020 -1.150 0.257", "Hf#3": "-2.234 -0.693 0.798", "Hf#4": "1.215 2.076 0.260", "Hf#5": "1.126 -3.282 0.119", "Hf#6": "0.646 -0.952 2.943"}, "largest_force_left_eV/Å": 0.008}, "electrons_in_r²SCAN": {"net_spin_μB": 0, "least_gap_within_one_spin_at_the_k_point_eV": 3.17, "energies_of_other_net_spins_above_it_unrelaxed_eV": {"2 μB": 3.47}}, "top_of_the_host's_phonon_bands_in_r²SCAN": "820 cm⁻¹, from the force constants of a perfect cell of 144 sites. Those lack the long-range field of the longest longitudinal optical waves, which may lie higher, or in a gap. Without that field a gap among the optical bands can also close, and a mode in it then isn't listed.", "local_modes": [{"r²SCAN_wavenumber_cm⁻¹": 2067, "degeneracy": 1, "lies": "152% above the host's phonon bands", "motion": "It mainly stretches N#2–C#1.", "shares_of_its_kinetic_energy": {"C#1": 0.55, "N#2": 0.45}, "moves_for_a_longest_of_1": {"C#1": "0.00 0.98 -0.21", "N#2": "0.00 -0.83 0.18"}, "changes_of_bonds_with_those_moves": {"C#1–N#2": 1.84, "N#2–Hf#3": 0.12, "N#2–Hf#5": -0.72, "N#2–Hf#6": -0.11, "C#1–Hf#4": -0.82, "C#1–Hf#3": 0.35}, "isotopes_in_r²SCAN": [{"change": "¹⁵N in place of ¹⁴N at N#2", "wavenumber_cm⁻¹": 2035, "shift_cm⁻¹": -31.4}, {"change": "¹³C in place of ¹²C at C#1", "wavenumber_cm⁻¹": 2023, "shift_cm⁻¹": -44.0}], "by_method_cm⁻¹": {"r²SCAN": 2067, "HSE06": 2142, "PBEsol": 1996, "RPBE": 2002}, "methods'_range_as_%_of_their_mean": 7.1}], "light_atoms_in_r²SCAN": [{"atom": "N#2", "neighbours_Å": {"C#1": 1.179, "Hf#3": 2.325, "Hf#5": 2.424, "Hf#6": 2.774}, "principal_axes": [{"axis": "0.00 0.98 -0.20", "force_constant_eV/Å²": 102.2, "own_wavenumber_cm⁻¹": 1409, "quartiles_cm⁻¹": [270, 380, 2070]}, {"axis": "0.94 -0.07 -0.33", "force_constant_eV/Å²": 8.43, "own_wavenumber_cm⁻¹": 404, "quartiles_cm⁻¹": [350, 400, 440]}, {"axis": "-0.34 -0.19 -0.92", "force_constant_eV/Å²": 6.66, "own_wavenumber_cm⁻¹": 360, "quartiles_cm⁻¹": [220, 370, 420]}]}, {"atom": "C#1", "neighbours_Å": {"N#2": 1.179, "Hf#4": 2.42, "Hf#3": 2.472}, "principal_axes": [{"axis": "0.01 0.98 -0.21", "force_constant_eV/Å²": 104.7, "own_wavenumber_cm⁻¹": 1540, "quartiles_cm⁻¹": [310, 2070, 2070]}, {"axis": "0.90 -0.10 -0.42", "force_constant_eV/Å²": 8.7, "own_wavenumber_cm⁻¹": 444, "quartiles_cm⁻¹": [450, 460, 460]}, {"axis": "-0.43 -0.18 -0.88", "force_constant_eV/Å²": 4.22, "own_wavenumber_cm⁻¹": 309, "quartiles_cm⁻¹": [210, 320, 360]}]}], "bonds_by_method_Å": {"C#1–N#2": {"r²SCAN": 1.179, "HSE06": 1.172, "PBEsol": 1.191, "RPBE": 1.191}}, "host_crystal": {"primitive_cell_Å": ["5.1136 0.0000 -0.0068", "0.0000 5.1816 0.0000", "-0.8647 0.0000 5.2237"], "supercell_matrices": {"96 sites": [[0, 0, -2], [2, 0, 1], [-1, -2, 0]]}}, "run_times": ["r²SCAN relaxation, force constants and local modes, in VASP, in the small cell (96 atoms): 1,451 s on 32 vCPUs (AMD EPYC).", "HSE06 relaxation and displacements, in VASP, in the small cell (96 atoms): 3,956 s on 32 vCPUs (Intel Xeon).", "PBEsol relaxation and displacements, in VASP, in the small cell (96 atoms): 948 s on 16 vCPUs (AMD EPYC).", "RPBE relaxation and displacements, in VASP, in the small cell (96 atoms): 879 s on 16 vCPUs (AMD EPYC).", "r²SCAN single point at another spin, in VASP, in the small cell (96 atoms): 174 s on 32 vCPUs (Intel Xeon)."]}